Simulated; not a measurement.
{"formula": "P2Se2O9", "space_group": "Cc", "property": "pair of antisites", "of": {"defect": "O and Se on each other's sites", "charge": 0}, "method": {"name": "r²SCAN supercell, relaxed in a fixed cell", "program": "dft", "known_error": "It wasn't checked against measurement; in our tests larger cells changed it by up to 0.52 eV, and may change it by more where the two atoms aren't neighbours or leave their sites."}, "notes": ["Only the neutral defect was calculated, though in a crystal with a gap a charged one may cost less.", "An element's sites are numbered in the order in which the structure lists them.", "The remaining notes are on the crystal's structure and ground state.", "The gap in r²SCAN is typically 20 to 30% too narrow, by our tests."], "values": {"energy_to_exchange_two_nearby_atoms_eV": null}, "structure": {"cell": {"a": 5.175, "b": 13.237, "c": 9.312, "beta": 103.19}, "sites": [["P", "4a", 0, 0.0973, 0], ["P", "4a", 0.066, 0.1876, 0.5842], ["Se", "4a", 0.0278, 0.4627, 0.0449], ["Se", "4a", 0.2495, 0.1985, 0.2936], ["O", "4a", 0.01, 0.204, 0.9454], ["O", "4a", 0.0151, 0.1863, 0.4085], ["O", "4a", 0.0384, 0.2922, 0.6418], ["O", "4a", 0.0669, 0.0952, 0.1736], ["O", "4a", 0.1979, 0.027, 0.947], ["O", "4a", 0.2181, 0.4466, 0.4419], ["O", "4a", 0.3513, 0.1473, 0.6399], ["O", "4a", 0.3644, 0.3861, 0.1244], ["O", "4a", 0.4888, 0.1071, 0.3776]], "relaxed_in": "r²SCAN", "starting_structure": "a guess, made by putting other elements into another crystal's structure, and relaxing or resizing it with learned potentials"}, "ground_state": {"method": "r²SCAN", "program": "dft", "energy_above_hull_meV_per_atom": 36, "magnetic_order": "none"}, "notes_on_the_results": {"notes": ["Its energy isn't settled. One O lies 5.8 Å away, about as far as the supercell reaches, yet its bond to one Se, which is 4.2 Å from the defect, goes from 1.78 to 2.27 Å. So the distortion may be that of the defect and its copies together, and a lone one's may differ. In a supercell of 78 atoms that repeats every 10.2 Å, the calculation gave 1.17 eV for the exchange of O5–Se1 (1.94 Å). A lone swap's energy in this crystal may be very different, so nothing here counts as a value. O6–Se1 (1.94 Å), O7–Se1 (2.03 Å), O8–Se1 (2.01 Å), O9–Se1 (1.78 Å), O9–Se2 (1.78 Å), O2–Se2 (1.80 Å) and O1–Se2 (2.15 Å) don't count, since on relaxing one of the two atoms goes back to its own site. But the exchange of O6–Se1 (1.94 Å) then leaves another defect, with an atom of P 0.9 Å from the nearest P site. That takes only about 0.7 eV, on the relaxation's k-points and with no further check, so the crystal may disorder more easily than its swap suggests."]}, "run_times": {"this_property": ["The learned potential PET-OMat, relaxations of a supercell with an antisite pair, 2 runs (78 atoms): 3.0 min (21 defect positions) and 3.5 min (12 defect positions) on 16 vCPUs (AMD EPYC).", "r²SCAN relaxation in a fixed cell, 16 runs (78 atoms, 9 k-points): from 32 s (9 steps) to 3.3 min (41 steps) on 16 vCPUs, summing to 25 min.", "r²SCAN single point, 30 runs (78 atoms): from 23 s to 94 s (both of those: 9 k-points, spin-polarised) on 16 vCPUs, summing to 20 min.", "r²SCAN single point, 2 runs (26 atoms): 22 s (27 k-points) and 24 s (48 k-points) on 4 vCPUs (Intel Xeon).", "Together these used 14 vCPU-hours.", "Its runs, timed or not, include those on the perfect crystal."]}}